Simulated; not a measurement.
{"series": "Wet etching by H₂O₂ with F⁻, as an oxidant, with 3 further water molecules: Si–H, with H or F on the centre", "what_changes": "the number of F groups on the centre", "about": "These values are gathered from the members' own records, and the series may have further members that aren't given here. A pair of members is compared in the methods that have both. The methods disagree on it if two put it in opposite orders, each by more than any stated margin, and it's otherwise too close to tell if one is within that margin. Signs are counted likewise. A percentage is null where the mean size is within the margin. Agreement between methods doesn't show that they're right.", "quantities": [{"quantity": "the free-energy barrier at 25 °C, in kJ/mol, as the largest rise from the separate reactants, their complex or an intermediate", "methods_and_checks": ["Each cluster is a free molecule, whose name gives the bond that breaks after a dash, or as atoms 1 and 2 of its SMILES, and one step's rate isn't a film's etch rate. The functionals' values are def2-TZVPD single points by PySCF 2.15.1, in SMD water unless another continuum is named, on B3LYP-D4's structures, which a learned potential proposed, and with B3LYP-D4's vibrations. Any CCSD(T) is Psi4 1.11's DLPNO, with MP2's correction to the basis limit and ωB97M-V's solvation. The separate reactants are the cluster alone, and the etchant with its waters, each at 1 mol/L but for water, which is pure. Every method's barrier is along the path whose top is the lowest found by ωB97M-V, though it may start from a minimum beside that path, and every method's highest free energy is on that same path, which needn't be the lowest by the other methods. These calculations missed their check against measurements. ωB97M-V's barriers are 13 kJ/mol (17%) off on average for molecules in water, and order 49 of 53 clearly different pairs rightly, but its differences are about as far off as the measured ones are large. Against films' etch rates it's 27 kJ/mol (30%) off for Si, Ge and their compounds, and 44 (54%) too low for metals' oxides. It orders only 24 of 35 clear pairs of films rightly, and wrongly makes nitride faster than silica in dilute HF, and Ge slower than Si in H₂O₂.", "In our oxidations by peroxides, ωB97M-V is on average 14 kJ/mol (about 12% of the barrier) above CCSD(T) at 100 highest saddles whose O–O is over 1.7 Å, by up to 49, but on average level with it at 292 shorter ones. So a barrier with a long O–O is probably too high, and its choice between two mechanisms with unlike O–O lengths is unreliable.", "The products' complex is the lowest oxidised form that was found, which may lie further steps beyond the last saddle.", "The etchant's parts start together, and the cost of bringing them together from a dilute bath is left out."], "members": [{"member": "SiH₃–H", "note": "Oxidation in several steps. Its zero leaves out the coming together of F⁻ and H₂O₂ from a dilute bath, whose free energy is −6 kJ/mol by ωB97M-V at 1 mol/L, from three waters round each.", "ωB97M-V": 140.5, "PBE0-D3(BJ)": 121.0, "r²SCAN-D4": 89.1, "LC-ωPBE-D3(BJ)": 161.0, "CCSD(T)": 136.4, "ωB97M-V in C-PCM": 128.5}, {"member": "SiF₃–H", "note": "Oxidation in several steps. Its zero leaves out the coming together of F⁻ and H₂O₂ from a dilute bath, whose free energy is −6 kJ/mol by ωB97M-V at 1 mol/L, from three waters round each.", "ωB97M-V": 75.4, "PBE0-D3(BJ)": 66.2, "r²SCAN-D4": 56.2, "LC-ωPBE-D3(BJ)": 92.1, "CCSD(T)": 81.8, "ωB97M-V in C-PCM": 73.6}], "agreement": {"margin": 4.0, "all methods": {"on_each_member's_sign": {"agree": 2, "disagree": 0}, "on_each_pair's_order": {"agree": 1, "disagree": 0}}, "PBE0-D3(BJ) against ωB97M-V": {"on_each_member's_sign": {"agree": 2, "disagree": 0}, "on_each_pair's_order": {"agree": 1, "disagree": 0}, "mean_difference": -14.4, "mean_absolute_difference_as_percent_of_the_mean_size": 13.3, "mean_absolute_difference_in_changes_between_members_as_percent_of_their_mean_size": 15.8}, "r²SCAN-D4 against ωB97M-V": {"on_each_member's_sign": {"agree": 2, "disagree": 0}, "on_each_pair's_order": {"agree": 1, "disagree": 0}, "mean_difference": -35.3, "mean_absolute_difference_as_percent_of_the_mean_size": 32.7, "mean_absolute_difference_in_changes_between_members_as_percent_of_their_mean_size": 49.5}, "LC-ωPBE-D3(BJ) against ωB97M-V": {"on_each_member's_sign": {"agree": 2, "disagree": 0}, "on_each_pair's_order": {"agree": 1, "disagree": 0}, "mean_difference": 18.6, "mean_absolute_difference_as_percent_of_the_mean_size": 17.2, "mean_absolute_difference_in_changes_between_members_as_percent_of_their_mean_size": 5.8}, "CCSD(T) against ωB97M-V": {"on_each_member's_sign": {"agree": 2, "disagree": 0}, "on_each_pair's_order": {"agree": 1, "disagree": 0}, "mean_difference": 1.15, "mean_absolute_difference_as_percent_of_the_mean_size": 4.9, "mean_absolute_difference_in_changes_between_members_as_percent_of_their_mean_size": 16.1}, "ωB97M-V in C-PCM against ωB97M-V": {"on_each_member's_sign": {"agree": 2, "disagree": 0}, "on_each_pair's_order": {"agree": 1, "disagree": 0}, "mean_difference": -6.9, "mean_absolute_difference_as_percent_of_the_mean_size": 6.4, "mean_absolute_difference_in_changes_between_members_as_percent_of_their_mean_size": 15.7}}}, {"quantity": "the path's highest free energy above the separate reactants at 25 °C, in kJ/mol", "methods_and_checks": ["Each cluster is a free molecule, whose name gives the bond that breaks after a dash, or as atoms 1 and 2 of its SMILES, and one step's rate isn't a film's etch rate. The functionals' values are def2-TZVPD single points by PySCF 2.15.1, in SMD water unless another continuum is named, on B3LYP-D4's structures, which a learned potential proposed, and with B3LYP-D4's vibrations. Any CCSD(T) is Psi4 1.11's DLPNO, with MP2's correction to the basis limit and ωB97M-V's solvation. The separate reactants are the cluster alone, and the etchant with its waters, each at 1 mol/L but for water, which is pure. Every method's barrier is along the path whose top is the lowest found by ωB97M-V, though it may start from a minimum beside that path, and every method's highest free energy is on that same path, which needn't be the lowest by the other methods. These calculations missed their check against measurements. ωB97M-V's barriers are 13 kJ/mol (17%) off on average for molecules in water, and order 49 of 53 clearly different pairs rightly, but its differences are about as far off as the measured ones are large. Against films' etch rates it's 27 kJ/mol (30%) off for Si, Ge and their compounds, and 44 (54%) too low for metals' oxides. It orders only 24 of 35 clear pairs of films rightly, and wrongly makes nitride faster than silica in dilute HF, and Ge slower than Si in H₂O₂.", "In our oxidations by peroxides, ωB97M-V is on average 14 kJ/mol (about 12% of the barrier) above CCSD(T) at 100 highest saddles whose O–O is over 1.7 Å, by up to 49, but on average level with it at 292 shorter ones. So a barrier with a long O–O is probably too high, and its choice between two mechanisms with unlike O–O lengths is unreliable.", "The products' complex is the lowest oxidised form that was found, which may lie further steps beyond the last saddle.", "The etchant's parts start together, and the cost of bringing them together from a dilute bath is left out."], "members": [{"member": "SiH₃–H", "ωB97M-V": 140.5, "PBE0-D3(BJ)": 121.0, "r²SCAN-D4": 89.1, "LC-ωPBE-D3(BJ)": 161.0, "CCSD(T)": 136.4, "ωB97M-V in C-PCM": 128.5}, {"member": "SiF₃–H", "ωB97M-V": 55.2, "PBE0-D3(BJ)": 49.2, "r²SCAN-D4": 34.6, "LC-ωPBE-D3(BJ)": 78.8, "CCSD(T)": 66.0, "ωB97M-V in C-PCM": 49.6}], "agreement": {"margin": 4.0, "all methods": {"on_each_member's_sign": {"agree": 2, "disagree": 0}, "on_each_pair's_order": {"agree": 1, "disagree": 0}}, "PBE0-D3(BJ) against ωB97M-V": {"on_each_member's_sign": {"agree": 2, "disagree": 0}, "on_each_pair's_order": {"agree": 1, "disagree": 0}, "mean_difference": -12.8, "mean_absolute_difference_as_percent_of_the_mean_size": 13.0, "mean_absolute_difference_in_changes_between_members_as_percent_of_their_mean_size": 15.8}, "r²SCAN-D4 against ωB97M-V": {"on_each_member's_sign": {"agree": 2, "disagree": 0}, "on_each_pair's_order": {"agree": 1, "disagree": 0}, "mean_difference": -36.0, "mean_absolute_difference_as_percent_of_the_mean_size": 36.8, "mean_absolute_difference_in_changes_between_members_as_percent_of_their_mean_size": 36.1}, "LC-ωPBE-D3(BJ) against ωB97M-V": {"on_each_member's_sign": {"agree": 2, "disagree": 0}, "on_each_pair's_order": {"agree": 1, "disagree": 0}, "mean_difference": 22.0, "mean_absolute_difference_as_percent_of_the_mean_size": 22.5, "mean_absolute_difference_in_changes_between_members_as_percent_of_their_mean_size": 3.6}, "CCSD(T) against ωB97M-V": {"on_each_member's_sign": {"agree": 2, "disagree": 0}, "on_each_pair's_order": {"agree": 1, "disagree": 0}, "mean_difference": 3.35, "mean_absolute_difference_as_percent_of_the_mean_size": 7.6, "mean_absolute_difference_in_changes_between_members_as_percent_of_their_mean_size": 17.5}, "ωB97M-V in C-PCM against ωB97M-V": {"on_each_member's_sign": {"agree": 2, "disagree": 0}, "on_each_pair's_order": {"agree": 1, "disagree": 0}, "mean_difference": -8.8, "mean_absolute_difference_as_percent_of_the_mean_size": 9.0, "mean_absolute_difference_in_changes_between_members_as_percent_of_their_mean_size": 7.5}}}]}